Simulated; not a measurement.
{"formula": "Na5H7S4O18", "space_group": "P-1", "property": "orbital make-up of the electronic states", "method": {"name": "r²SCAN, with Löwdin's projections of the states", "program": "our DFT code", "known_error": "In our tests on 61 crystals, our DFT code and VASP agreed within 0.05 eV on a centre and 1 point on a share nine times in ten, but another choice of orbitals often changes a share by 10 to 60% of itself, and typically moves a centre by 0.1 eV, or by 0.3 for an early metal's d and 0.7 for a metal's p."}, "notes": ["Our DFT code projects the states on free atoms' orbitals, made orthogonal by Löwdin's method, and our own script averages over energy, so counts and shares are approximate.", "A shell's centre is the mean energy of the middle 80% of its filled states, over all its element's atoms, and its marks are the means around their 10% and 90% points. Its count includes its share of the bonds, so a formally empty shell has one too.", "What a shell has below the lowest energy that is counted, as in the 2s bands of N, O and F, is left out, so its count can be short.", "Energies are from the valence-band top, and states are counted down to −12 eV. A shell may have gaps between its marks, so its centre is a mean and needn't be a level. Weight in a distant band can pull a mark far out, and the centre too.", "The shares of the highest filled and the lowest empty state are means over any states that are degenerate with them. Those within 0.3 eV can differ, since a flatter band nearby can outweigh that state.", "The remaining notes are on the crystal's structure and ground state.", "The gap in r²SCAN is typically 20 to 30% too narrow, by our tests."], "caution": "Some of these results are doubtful; see the notes after them.", "values": {"filled_shells": {"H 1s": {"electrons_per_atom": 0.4, "centre_eV": -7.36, "lower_mark_eV": -9.9, "upper_mark_eV": -3.8}, "S 3p": {"electrons_per_atom": 1.3, "centre_eV": -6.02, "lower_mark_eV": -8.3, "upper_mark_eV": -3.6}, "O 2p": {"electrons_per_atom": 4.9, "centre_eV": -2.86, "lower_mark_eV": -7.0, "upper_mark_eV": -0.4}}, "shares_within_0.3_eV_of_the_valence_band_top_percent": {"O 2p": 99, "the rest": 1}, "shares_within_0.3_eV_of_the_conduction_band_bottom_percent": {"H 1s": 7, "O 2p": 5, "the rest": 88}, "shares_of_the_highest_filled_state_percent": {"O 2p": 99, "the rest": 1}, "shares_of_the_lowest_empty_state_percent": {"H 1s": 7, "O 2p": 3, "the rest": 90}}, "structure": {"cell": {"a": 5.763, "b": 7.045, "c": 9.62, "alpha": 102.63, "beta": 98.74, "gamma": 99.98}, "sites": [["Na", "1a", 0, 0, 0], ["Na", "2i", 0.137, 0.1787, 0.3944], ["Na", "2i", 0.3591, 0.2537, 0.8063], ["H", "1f", 0.5, 0, 0.5], ["H", "2i", 0.0398, 0.6652, 0.0861], ["H", "2i", 0.1533, 0.3977, 0.0582], ["H", "2i", 0.2838, 0.5654, 0.6211], ["S", "2i", 0.2529, 0.6961, 0.3761], ["S", "2i", 0.404, 0.789, 0.8243], ["O", "2i", 0.0737, 0.8182, 0.4007], ["O", "2i", 0.1039, 0.3043, 0.9635], ["O", "2i", 0.2299, 0.5331, 0.4489], ["O", "2i", 0.2247, 0.9007, 0.7793], ["O", "2i", 0.2502, 0.6188, 0.2213], ["O", "2i", 0.3107, 0.568, 0.7272], ["O", "2i", 0.3612, 0.1359, 0.2059], ["O", "2i", 0.4093, 0.7663, 0.9702], ["O", "2i", 0.4968, 0.1683, 0.5594]], "relaxed_in": "r²SCAN", "starting_structure": "a guess, made by putting other elements into another crystal's structure, and relaxing or resizing it with learned potentials"}, "ground_state": {"method": "r²SCAN", "program": "our DFT code", "energy_above_hull_meV_per_atom": 4, "magnetic_order": "none"}, "notes_on_the_results": {"notes": ["The rest of the states lies in shells that aren't named, such as most elements' outer s, or in no orbital, as between the atoms. At the conduction-band bottom it is so large that the named shells are a poor description. Most metals' empty p shells aren't projected on, so their neighbours' counts and shares take in part of that weight."]}, "run_times": {"this_property": ["Our DFT code, r²SCAN single point with density of states (34 atoms, 60 k-points, 540-point k-mesh for the density of states): 1.9 min on 16 vCPUs (Intel Xeon)."]}}